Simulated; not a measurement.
{"formula": "Sc6Mg2CN", "space_group": "Fm-3m", "property": "magnetic ground state among collinear orders", "method": {"name": "r²SCAN", "program": "dft", "known_error": "On metals with no moment on V to Ni or in an f shell in our tests, it told rightly whether a magnet has a net moment or is an antiferromagnet in 4 of 7, gave moments to 7 of 18 that have no magnetic order, and made weak magnets' moments several times too large. Its competing phases and elements may have used any of our builds. Put on one zero, their energies agreed within 0.13 meV per atom in nine of ten, but about one magnetic run in fifty ended in another state."}, "notes": ["The moments are spins alone, and a site's is that within a sphere whose radius is about 0.4 of its atom's shortest bond."], "caution": "Some of these results are doubtful; see the notes after them.", "structure": {"cell": {"a": 9.122}, "sites": [["Sc", "24e", 0.2509, 0, 0], ["Mg", "8c", 0.25, 0.25, 0.25], ["C", "4a", 0, 0, 0], ["N", "4b", 0.5, 0.5, 0.5]], "relaxed_in": "r²SCAN", "starting_structure": "a guess, made by putting other elements into another crystal's structure, and relaxing or resizing it with learned potentials"}, "values": {"magnetic_order": "ferromagnetic", "kind_of_order_is_decided_in_this_method": true, "net_moment_μB_per_formula_unit": 1.43, "magnetisation_T": 0.088, "site_moments_μB": {"Sc": 0.09, "Mg": 0.09, "C": -0.04}, "spin_polarisation_at_fermi_level_percent": -55, "list_of_orders": [{"order": "parallel spins", "energy_meV_per_magnetic_atom": 0}, {"order": "no moments", "energy_meV_per_magnetic_atom": 11.3}]}, "ground_state": {"method": "r²SCAN", "program": "dft", "energy_above_hull_meV_per_atom": 0}, "notes_on_the_results": {"notes": ["By their coarse meshes of k-points, the list's energies can be several meV off.", "The polarisation is averaged over about 0.1 eV, and is negative since it favours the minority spin.", "The pairs that N bridges at over 140° are Sc–N–Sc at 4.54 Å (180°). DFT often gives a metal weak moments that the real one lacks, so this one's may not be real.", "This is the lowest state found from five collinear starts. The list's distances and energies, per Sc, are from rougher runs with fewer k-points, on the structure relaxed from parallel spins. With the full k-points, and relaxed only where that promised a gain, the best other state lies 12.1 meV per Sc higher."]}}